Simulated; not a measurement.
{"reaction": "RhCl3 + In(CH3)3 → Rh(CH3)Cl2 + In(CH3)2Cl", "what": "Exchange of ligands in the gas: Cl on Rh changes places with CH3 on the In of In(CH3)3.", "about": "One reaction of two uncharged molecules in the gas. The first is a precursor for atomic layer or chemical vapour deposition, a fragment of one or the product of its earlier exchanges, and the other a co-reactant, etchant, by-product or radical that it may meet. Such reactions run where doses overlap, and are only analogues of those on a surface. The reaction was listed by rule, so the same pair may react faster in another way, and its molecules may never have been made. Each is taken as a monomer, though some, such as BH3 and many of Al's, dimerise. Formulas show which atoms are joined, and no multiple bonds.", "method": {"program": "PySCF 2.15.1, in Gaussian basis sets with density fitting. Elements beyond Kr have scalar-relativistic core potentials, and lighter ones no relativity.", "search": "The learned potential OrbMol-v2 searched each molecule's shapes, conformers and spins. It sought the path from random guesses with the bonds half made, and by drawing the free molecules together, and followed each saddle down on both sides. Isomers of one complex are taken to interconvert freely.", "structures": "The lowest few forms of each molecule and the lowest path's saddles were relaxed in ωB97X-D3(BJ), in def2-TZVP with def2-SVP on C and H. So were that path's intermediates, and the reactants' complex and the deepest one where the potential binds them by over 34 kJ/mol, in one whole spin. That functional also gave the harmonic vibrations (by finite differences), the dipoles, the Mayer bond orders and the Hirshfeld charges, whose free atoms are spherical, spin-restricted Hartree–Fock ones.", "energies": "Single points on those structures in def2-TZVPD, with no counterpoise correction. ωB97M-V is the main method, and each molecule has the spin that is lowest in it. Open shells are unrestricted, and so is a singlet saddle, pair's complex or molecule with a partly filled d shell, where ωB97X-D3(BJ) finds that lower. Those states were tested for stability only in that functional, from which the others start. The d⁰ molecules of Cr, Ru and Os were tested too, unless a doubt says otherwise, but are taken as open shells only where all four functionals prefer that by 8 kJ/mol or more, since exact exchange favours it. Other singlet molecules are restricted and untested. r²SCAN has no exact exchange, and usually puts barriers too low. Spin–orbit coupling is left out, but for the levels of free O, OH and halogen atoms, which are from separate first-order PBE0 runs in our DFT code.", "CCSD(T)": "On restricted Hartree–Fock orbitals with a frozen core, in def2-TZVPP, plus MP2's change on going to def2-QZVPP. It isn't extrapolated to a complete basis. Transition metals' outer s and p shells, and the d shells of Ga to Br and In to I, are correlated in these valence bases with no counterpoise correction, which overbinds their saddles and complexes (by up to 26 kJ/mol, or 39%, in a few tests in MP2).", "thermal_terms": "Ideal gases at 1 bar, of rigid rotors with unscaled harmonic vibrations, each in one conformer. The entropy of modes under about 100 cm⁻¹ is damped by Grimme's formula. All the methods share these terms.", "rates": "Transition-state theory from the free reactants over each saddle, with Eckart's tunnelling. That is in series with their meeting, as hard spheres 5 Å across, and with the products' parting, by detailed balance with such a meeting (or for a single product, with its falling apart at kT/h). They're forward rates, in the limit of high pressure, with any complex in a steady state. An error of 10 kJ/mol changes one eightfold at 300 °C. The shared entropies' error can be tenfold too, and isn't in the spread."}, "known_errors": ["Against measurements on small molecules, ωB97M-V missed three of our five marks. Its reaction enthalpies are off by 7 kJ/mol on average (8%) in 27 cases with no transition metal, which passed, and by 20 (24%) in 14 with one, which missed. Its 16 rates of abstraction are off threefold on average, which passed. Its 12 other rates are off twentyfold, and their changes between like cases by 106%, which missed. The worst are its only two of transition metals: Ti(NMe2)4 with NH3 is ten million times too slow, for no known reason, and Fe(CO)4 with H2, which changes spin, 20,000 times too fast. Its 20 activation energies are off by 7 kJ/mol (42%), which missed. In that order CCSD(T), which lacks that Ti case, is off by 6%, 16%, elevenfold, eightfold and 21%. Four more cases have no calculated rate. Nearly all the rates are of silanes and germanes, and none is of Mo, W, Ru, Rh or Ir, nor of an exchange between centres, a silylation, an addition to an oxo or a transfer of O.", "In 47 random cases with a rate, most of them small, a separate search from other random starts gave one over ten times higher in 1 (2%), by 300,000 times, and over ten times lower in 2.", "DFT refines only the potential's lowest saddle for a stage, unless that fails. "], "molecules": {"RhCl3": {"spin": "singlet", "other_spins_over_it_kJ_mol": {"triplet": {"ωB97M-V": 8.6, "PW6B95-D3(BJ)": -3.1, "PBE0-D3(BJ)": -10.5, "r²SCAN-D4": -22.6}, "quintet": {"ωB97M-V": 30.4, "PW6B95-D3(BJ)": 22.2, "PBE0-D3(BJ)": 11.1, "r²SCAN-D4": -10.9}}, "reacting_bonds": ["Rh–Cl 2.16 Å, order 1.09"], "charges_e": ["Rh +0.47"], "dipole_D": 2.44, "symmetry_number": 3}, "In(CH3)3": {"spin": "singlet", "reacting_bonds": ["In–C 2.15 Å, order 1.03"], "charges_e": ["In +0.60"], "dipole_D": 0.01, "symmetry_number": 6}, "Rh(CH3)Cl2": {"spin": "triplet", "other_spins_over_it_kJ_mol": {"singlet": {"ωB97M-V": 8.5, "PW6B95-D3(BJ)": 12.0, "PBE0-D3(BJ)": 18.1, "r²SCAN-D4": 26.4}}, "reacting_bonds": ["Rh–C 2.01 Å, order 1.04"], "charges_e": ["Rh +0.47"], "dipole_D": 1.52, "symmetry_number": 2}, "In(CH3)2Cl": {"spin": "singlet", "reacting_bonds": ["In–Cl 2.36 Å, order 0.92"], "charges_e": ["In +0.62"], "dipole_D": 3.84, "symmetry_number": 2}}, "reaction_enthalpy_at_298_K_kJ_mol": {"ωB97M-V": -152.6, "PW6B95-D3(BJ)": -153.9, "PBE0-D3(BJ)": -160.3, "r²SCAN-D4": -165.6, "CCSD(T)": -154.9, "range": "13.0 kJ/mol, 8% of their mean size", "signs": "agree"}, "of_which_zero_point_kJ_mol": 4.4, "reaction_entropy_at_298_K_J_mol_K": 3.7, "ωB97M-V_reaction_free_energy_at_1_bar_kJ_mol": {"100 °C": -154.3, "200 °C": -155.0, "300 °C": -155.7, "400 °C": -156.5}, "paths": [{"whole_spin": "singlet", "tries": 64, "path": "The lowest found. A lower one may exist.", "stages": [{"saddle_between": "an intermediate with both the old and the new bonds and the products' complex, by descents in DFT", "imaginary_mode_cm-1": "99i", "enthalpy_over_the_free_reactants_at_298_K_kJ_mol": {"ωB97M-V": -135.4, "PW6B95-D3(BJ)": -135.0, "PBE0-D3(BJ)": -133.0, "r²SCAN-D4": -140.3, "CCSD(T)": -147.8, "range": "14.8 kJ/mol, 11% of their mean size", "signs": "agree"}, "of_which_zero_point_kJ_mol": 9.3, "entropy_at_298_K_J_mol_K": -199.4, "parting": ["Rh–Cl 2.26 Å, order 0.85", "In–C 2.59 Å, order 0.19"], "forming": ["Rh–C 2.09 Å, order 0.89", "In–Cl 2.52 Å, order 0.42"], "other_bonds_between_the_two": ["Rh–In 2.87 Å, order 0.12"], "charge_on_the_first_reactants_atoms_e": -0.24, "structure_Å": "Rh 0.00 0.00 0.00; Cl 1.79 -1.36 -0.19; Cl -1.43 -1.62 -0.48; Cl 0.47 1.24 -1.89; In 2.05 -0.17 2.01; C -0.53 -0.49 1.96; H -0.17 0.20 2.77; H -1.61 -0.32 1.95; H -0.37 -1.53 2.27; C 2.54 -1.67 3.40; H 1.99 -2.59 3.14; H 2.28 -1.37 4.42; H 3.62 -1.89 3.36; C 2.17 1.88 1.46; H 1.55 2.12 0.58; H 1.87 2.51 2.30; H 3.21 2.10 1.19"}], "lowest_complexes_found": [{"what": "the products' complex", "enthalpy_over_the_free_reactants_at_298_K_kJ_mol": {"ωB97M-V": -308.9, "PW6B95-D3(BJ)": -308.4, "PBE0-D3(BJ)": -306.9, "r²SCAN-D4": -311.4, "range": "4.5 kJ/mol, 1% of their mean size", "signs": "agree"}, "entropy_at_298_K_J_mol_K": -201.1, "parting": ["Rh–Cl 4.43 Å, order 0.00", "In–C 3.10 Å, order 0.00"], "forming": ["Rh–C 2.00 Å, order 1.08", "In–Cl 2.33 Å, order 0.99"], "other_bonds_between_the_two": ["Rh–In 2.85 Å, order 0.14", "Rh–C 2.04 Å, order 1.04", "Cl–In 2.43 Å, order 0.50"], "charge_on_the_first_reactants_atoms_e": -0.37}]}, {"whole_spin": "triplet", "tries": 64, "path": "The lowest found. A lower one may exist.", "stages": [{"no_barrier": "On the potential the free reactants can fall together into the products' complex with no barrier. ωB97X-D3(BJ) single points at 20 places on that approach, from -5 to -316 kJ/mol over those molecules in their lowest spins, show none over 4 kJ/mol, though one between two of them wouldn't show, and that functional and basis tend to bind more than ωB97M-V does."}]}], "rates": {"whole_spin": "triplet", "no_saddle": "The methods enter only by the reaction's free energy, so their agreement says nothing of the rate's error.", "°C": [100, 200, 300, 400], "log10_rate_constant_cm3_per_molecule_and_s": {"hard spheres": [-9.6, -9.6, -9.5, -9.5]}, "ωB97M-V_log10_chance_per_collision": [0.0, 0.0, 0.0, 0.0], "ωB97M-V_limited_at_300_°C_by": "the reactants' meeting, so this is only a ceiling, and the need to line up can make the real rate far lower"}, "doubts": ["Some of these results are doubtful; see the notes after them."], "notes_on_the_results": {"doubts": ["RhCl3 is lower as a triplet in PW6B95-D3(BJ) (3 kJ/mol) and PBE0-D3(BJ) (10 kJ/mol) and r²SCAN-D4 (23 kJ/mol), but every method's values are for the singlet.", "RhCl3 is lower as a quintet in r²SCAN-D4 (11 kJ/mol), but every method's values are for the singlet.", "CCSD(T) is unsure for Rh(CH3)Cl2, whose T1 diagnostic is 0.053.", "In DFT the singlet path stops at an intermediate, and the rest of the way wasn't followed, so a higher saddle may have been missed.", "The rate is the triplet path's, which the reactants in their lowest spins can reach only by a change of spin. That crossing wasn't calculated, and can make it far slower.", "At 100 °C and 1 bar a complex's free energy in ωB97M-V is 80 kJ/mol under both the free reactants' and the products'. So once collisions have cooled it the pair can be held there, and the products may come far more slowly than this rate, which counts only free reactants."]}, "run_times": ["search over shapes, conformers and spins, with the learned potential OrbMol-v2, 4 runs (4 to 13 atoms): 17 to 33 s each on 4 vCPUs (AMD EPYC, Intel Xeon).", "ωB97X-D3(BJ) relaxations and vibrations, and single points in four functionals, in PySCF, 2 runs (4 to 7 atoms): 1,297 to 2,170 s each on 16 vCPUs (AMD EPYC, Intel Xeon).", "ωB97X-D3(BJ) relaxations and vibrations, and single points in four functionals, in PySCF, 2 runs (10 to 13 atoms): 224 to 356 s each on 4 vCPUs (AMD EPYC).", "search for a reaction's path, with the learned potential OrbMol-v2, 2 runs (17 atoms): 489 to 649 s each on 16 vCPUs (AMD EPYC).", "ωB97X-D3(BJ) single points along a path, and a saddle search from its top, in PySCF (17 atoms): 15,492 s on 8 vCPUs (Intel Xeon).", "ωB97X-D3(BJ) relaxation of a complex, its vibrations, and single points in four functionals, in PySCF (17 atoms): 3,537 s on 8 vCPUs (AMD EPYC).", "CCSD(T) in a triple-zeta basis, and MP2 in that and a quadruple-zeta one, in PySCF (17 atoms): 15,544 s on 32 vCPUs (AMD EPYC).", "ωB97X-D3(BJ) single points along a path, in PySCF (17 atoms): 11,549 s on 8 vCPUs (AMD EPYC).", "CCSD(T) in a triple-zeta basis, and MP2 in that and a quadruple-zeta one, in PySCF, 3 runs (4 to 13 atoms): 387 to 517 s each on 8 vCPUs (AMD EPYC).", "CCSD(T) in a triple-zeta basis, and MP2 in that and a quadruple-zeta one, in PySCF (7 atoms): 1,868 s on 16 vCPUs (AMD EPYC)."]}